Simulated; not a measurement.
{"material": "perovskite NaTaO₃, stress-free", "wanted": "its energy against competing phases", "series": ["perovskite ATaO₃, stress-free: A changes", "perovskite NaMO₃, stress-free: M changes"], "method": "Plane-wave PAW DFT in VASP 6.6.1 (a patched build, r10), at 0 K and without spin, in a neutral periodic cell, Na₄Ta₄O₁₂. It has a cutoff of 600 eV, mostly the GW potentials, a correction for Pulay stress, and 16 k-points, moved a quarter of a step off Γ. The learned potential PET-MAD searched for distortions from 34 shaken starts, and PBEsol relaxed its lowest 2 minima and went on from the lowest. Each functional relaxed the atoms and the lattice itself, and went on downhill wherever a vibration at Γ was unstable, alone or with a strain, whose stiffness was taken from the learned potential. So only distortions with this cell's period were tried. Each other phase has its own search and relaxations, in a cell and on a k-mesh of its own. The ilmenite-type, 4H hexagonal and defect-pyrochlore cells had no test of their vibrations in DFT. HSE06's energies are for the r²SCAN+rVV10 structures, as PBEsol's on a fine k-mesh plus the hybrid's change from it on a coarse one.", "definitions": "A formula unit is that of the undoped host, NaTaO₃, with its share of any added or missing atoms. Energies have no zero-point or thermal part, and no surfaces. A cell's framework is the bonds of the cations on Ta's sites, up to 1.3 times each one's mean length. The cell counts as its phase while it keeps most of the ideal framework's bonds, gains few others, and keeps roughly its shape, so it may be tilted, distorted, or rebuilt around a dopant. Coordinations are Hoppe's effective ones.", "known_errors": ["These energies have no check against measurements for such oxides.", "In four cases, finer k-meshes moved these energies by up to 1.5 meV per formula unit (6% of that difference), and HSE06's by up to 4 meV (1% of that one).", "The learned potential slightly favours polar forms. Of the first 135 cells that were searched again from another seed, two ended lower, by 1 and 4 meV per formula unit. "], "the ilmenite-type phase's energy over the perovskite one's, in meV per formula unit": {"r²SCAN+rVV10": 198.4, "PBEsol": 118.5, "LDA": 204.7, "HSE06": 65.1, "methods_agree_on_the_sign": "yes"}, "the 4H hexagonal phase's energy over the perovskite one's, in meV per formula unit": {"r²SCAN+rVV10": 740.1, "PBEsol": 609.3, "LDA": 710.9, "HSE06": 586.9, "methods_agree_on_the_sign": "yes"}, "the defect-pyrochlore phase's energy over the perovskite one's, in meV per formula unit": {"r²SCAN+rVV10": 644.6, "PBEsol": 488.7, "LDA": 621.1, "HSE06": 414.5, "methods_agree_on_the_sign": "yes"}, "each_phase_in_r²SCAN+rVV10": {"perovskite": {"space_group": "Pnma", "a_b_c_A": [3.866, 3.866, 3.871], "volume_per_formula_unit_A3": 57.84, "mean_bond_A_and_coordination": {"Na": [2.517, 7.7], "Ta": [1.979, 6.0]}, "framework's_bonds": {"ideal": 24, "lost": 0, "new": 0}, "largest_shift_from_an_ideal_site_A": 0.43, "HSE06_gap_eV": 4.28}, "ilmenite-type": {"space_group": "R-3", "a_b_c_A": [5.322, 5.322, 15.41], "volume_per_formula_unit_A3": 63.01, "mean_bond_A_and_coordination": {"Na": [2.377, 5.9], "Ta": [1.978, 5.6]}, "framework's_bonds": {"ideal": 12, "lost": 0, "new": 0}, "largest_shift_from_an_ideal_site_A": 0.06, "HSE06_gap_eV": 6.38}, "4H hexagonal": {"space_group": "Cc", "a_b_c_A": [5.592, 5.557, 9.607], "volume_per_formula_unit_A3": 64.77, "mean_bond_A_and_coordination": {"Na": [2.35, 4.6], "Ta": [1.979, 5.7]}, "framework's_bonds": {"ideal": 24, "lost": 0, "new": 0}, "largest_shift_from_an_ideal_site_A": 1.19, "HSE06_gap_eV": 4.69}, "defect-pyrochlore": {"space_group": "Fd-3m", "a_b_c_A": [10.378, 10.378, 10.378], "volume_per_formula_unit_A3": 69.87, "mean_bond_A_and_coordination": {"Na": [2.617, 6.0], "Ta": [1.974, 6.0]}, "framework's_bonds": {"ideal": 24, "lost": 0, "new": 0}, "largest_shift_from_an_ideal_site_A": 0.05, "HSE06_gap_eV": 4.26}}, "run_times": ["a search with the learned potential PET-MAD, 4 runs (10 to 20 atoms): 34 to 101 s each on 16 vCPUs (AMD EPYC).", "PBEsol permittivity and Born charges by perturbation theory in Quantum ESPRESSO (20 atoms): 1,174 s on 16 vCPUs (AMD EPYC).", "PBEsol forces on displaced atoms in Quantum ESPRESSO, 3 runs (20 atoms): 358 to 368 s each on 16 vCPUs (AMD EPYC)."]}